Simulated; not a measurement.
{"formula": "Rb4Ba2SnP4", "space_group": "Cc", "property": "orbital make-up of the electronic states", "method": {"name": "r²SCAN+rVV10, with Löwdin's projections of the states", "program": "our DFT code", "known_error": "In our tests on 61 crystals, our DFT code and VASP agreed within 0.05 eV on a centre and 1 point on a share nine times in ten, but another choice of orbitals often changes a share by 10 to 60% of itself, and typically moves a centre by 0.1 eV, or by 0.3 for an early metal's d and 0.7 for a metal's p."}, "notes": ["Our DFT code projects the states on free atoms' orbitals, made orthogonal by Löwdin's method, and our own script averages over energy, so counts and shares are approximate.", "A shell's centre is the mean energy of the middle 80% of its filled states, over all its element's atoms, and its marks are the means around their 10% and 90% points. Its count includes its share of the bonds, so a formally empty shell has one too.", "Energies are from the valence-band top, and states are counted down to −17 eV. A shell may have gaps between its marks, so its centre is a mean and needn't be a level. Weight in a distant band can pull a mark far out, and the centre too.", "The shares of the highest filled and the lowest empty state are means over any states that are degenerate with them. Those within 0.3 eV can differ, since a flatter band nearby can outweigh that state.", "The empty d shell of Ba is projected on for the shares, and not for the counts.", "The d shell of Ba is wide enough to take in part of the neighbours' states, so its weight in the filled states can be too high.", "These states are calculated without spin–orbit coupling, which would split Ba 5p, Rb 4p and Sn 5p."], "caution": "Some of these results are doubtful; see the notes after them.", "structure": {"cell": {"a": 10.599, "b": 18.192, "c": 7.834, "beta": 93.37}, "sites": [["Rb", "4a", 0, 0.0703, 0], ["Rb", "4a", 0.0174, 0.2638, 0.8472], ["Rb", "4a", 0.0947, 0.4276, 0.5671], ["Rb", "4a", 0.3001, 0.3531, 0.0405], ["Ba", "4a", 0.0995, 0.2344, 0.3407], ["Ba", "4a", 0.3071, 0.0258, 0.3553], ["Sn", "4a", 0.3024, 0.1654, 0.7347], ["P", "4a", 0.1086, 0.0969, 0.602], ["P", "4a", 0.2924, 0.1565, 0.0627], ["P", "4a", 0.3084, 0.2973, 0.6318], ["P", "4a", 0.5024, 0.0974, 0.6519]], "relaxed_in": "r²SCAN+rVV10", "starting_structure": "a guess, made by putting other elements into another crystal's structure, and relaxing or resizing it with learned potentials"}, "values": {"filled_shells": {"Rb 4p": {"electrons_per_atom": 6.0, "centre_eV": -11.77, "lower_mark_eV": -12.1, "upper_mark_eV": -11.4}, "Ba 5p": {"electrons_per_atom": 6.0, "centre_eV": -13.23, "lower_mark_eV": -13.4, "upper_mark_eV": -12.5}, "Sn 5s": {"electrons_per_atom": 1.3, "centre_eV": -7.57, "lower_mark_eV": -10.4, "upper_mark_eV": -5.2}, "Sn 5p": {"electrons_per_atom": 2.4, "centre_eV": null, "lower_mark_eV": null, "upper_mark_eV": -2.1}, "P 3p": {"electrons_per_atom": 4.6, "centre_eV": -0.99, "lower_mark_eV": -3.0, "upper_mark_eV": -0.2}}, "shares_within_0.3_eV_of_the_valence_band_top_percent": {"P 3p": 89, "Ba 5d": 4, "the rest": 7}, "shares_within_0.3_eV_of_the_conduction_band_bottom_percent": {"P 3p": 13, "Ba 5d": 6, "Sn 5s": 4, "Sn 5p": 2, "the rest": 75}, "shares_of_the_highest_filled_state_percent": {"P 3p": 90, "Ba 5d": 5, "the rest": 5}, "shares_of_the_lowest_empty_state_percent": {"P 3p": 6, "Ba 5d": 5, "Sn 5s": 4, "Sn 5p": 2, "the rest": 83}}, "ground_state": {"method": "r²SCAN+rVV10", "program": "our DFT code", "energy_above_hull_meV_per_atom": 0, "magnetic_order": "none"}, "notes_on_the_results": {"notes": ["Part of Sn 5p lies far down, among the s bands, which pull its lower mark down to −9.1 eV, and can pull its centre too, which comes out at −4.06 eV, so neither is given as a value.", "The highest energy at which Rb 4p holds most of the states is −11.38 eV, and the next band begins 1.10 eV above that. The highest energy at which Ba 5p holds most of the states is −12.78 eV, and the next band begins 0.55 eV above that.", "The rest of the states lies in shells that aren't named, such as most elements' outer s, or in no orbital, as between the atoms. At the conduction-band bottom it is so large that the named shells are a poor description. Most metals' empty p shells aren't projected on, so their neighbours' counts and shares take in part of that weight.", "The remaining notes are on the crystal's structure and ground state.", "At its size, the gap in r²SCAN+rVV10 is typically 20 to 40% too narrow, by our tests, and can be under half the real one."]}, "run_times": {"this_property": ["Our DFT code, r²SCAN+rVV10 single point with density of states, 2 runs (22 atoms, 4×4×4 k-mesh, 252-point k-mesh for the density of states): 4.0 to 5.7 min each on 16 vCPUs (Intel Xeon).", "Of these, the runs added for the analysis of the shells (methods run: r²SCAN+rVV10) used 63 vCPU-minutes.", "Of these, the runs added for the analysis of the band edges (methods run: r²SCAN+rVV10) used 91 vCPU-minutes.", "A calculation may also rest on runs that weren't added for it."]}}